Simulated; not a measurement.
{"formula": "Gd4Se3S4", "space_group": "C2/m", "property": "effective masses", "method": {"name": "r²SCAN+rVV10 without spin–orbit coupling or phonons, as the bare bands' conductivity masses, averaged over each edge's carriers at 300 K", "program": "Our DFT code and BoltzTraP2 26.3.1", "known_error": "We have no test on magnets, whose masses depend strongly on the functional."}, "notes": ["A carrier's mass is the harmonic mean over directions.", "The distance to the next band is the least at one k-point, among the states within 0.1 eV of the edge.", "Spin–orbit coupling on its heavy atoms can change the masses markedly.", "The moments are held in their order, which a real crystal may have lost at 300 K. Another order, even of nearly the same energy, can halve or double a heavy mass.", "Coordinates of k are in the reciprocal axes of the conventional cell.", "The remaining notes are on the crystal's structure and ground state.", "The gap in r²SCAN+rVV10 is typically 20 to 30% too narrow, by our tests.", "r²SCAN+rVV10 can choose the wrong magnetic order, or give one to a crystal that really has none."], "values": {"electron_mass_mₑ": 0.78, "electron_masses_by_direction_mₑ": {"along [101]": 0.37, "along b": 1.0, "along [10−1]": 5.0}, "electron_density_of_states_mass_mₑ": 1.7, "effective_density_of_conduction_states_at_300_K_per_cm3": 5.8e+19, "conduction_bottom_at": "zone-boundary point k = (0, 1, 0)", "distance_to_the_next_conduction_band_of_its_spin_eV": 0.39, "hole_mass_mₑ": 0.79, "hole_masses_by_direction_mₑ": {"along [10−1]": 0.4, "along [101]": 0.98, "along b": 4.0}, "hole_density_of_states_mass_mₑ": 2.1, "effective_density_of_valence_states_at_300_K_per_cm3": 7.7e+19, "valence_top_at": "zone-boundary point k = (0, 1, 0)", "distance_to_the_next_valence_band_of_its_spin_eV": 0.05}, "structure": {"cell": {"a": 6.725, "b": 13.179, "c": 6.717, "beta": 105.69}, "sites": [["Gd", "8j", 0.2449, 0.3443, 0.7469], ["Se", "2a", 0, 0, 0], ["Se", "4i", 0.3884, 0, 0.6118], ["S", "4g", 0, 0.2917, 0], ["S", "4h", 0, 0.205, 0.5]], "relaxed_in": "r²SCAN+rVV10", "starting_structure": "a guess, made by putting other elements into another crystal's structure, and relaxing or resizing it with learned potentials"}, "ground_state": {"method": "r²SCAN+rVV10", "program": "our DFT code", "energy_above_hull_meV_per_atom": 22, "magnetic_order": "antiferromagnetic"}, "repeats": [{"of": "a calculation of effective masses", "report": ["Carrier masses, on the structure that our DFT code relaxed, by BoltzTraP2 on VASP's bands in r²SCAN+rVV10 without spin–orbit coupling, whose gap is 2.12 eV. They are averaged over the carriers in all of a band edge's valleys at 300 K, with one relaxation time. Below, k is in the reciprocal axes of the conventional cell.", "Electrons, whose edge lies at the zone-boundary point k = (0, 1, 0): 0.41 mₑ along [101], 1.09 along b and 4.92 along [10−1], with a harmonic mean of 0.84. Their density-of-states mass, with all bands and valleys, is 1.87 mₑ. At the edge's own wavevector, the next band of its spin lies 0.62 eV higher. Among the states within 0.1 eV of the edge, that vertical distance falls to about 0.36 eV.", "Holes, whose edge lies at the zone-boundary point k = (0, 1, 0): 0.42 mₑ along [10−1], 1.02 along [101] and 3.49 along b, with a harmonic mean of 0.83. Their density-of-states mass, with all bands and valleys, is 2.23 mₑ. At the edge's own wavevector, the next band of its spin lies 0.31 eV lower. Among the states within 0.1 eV of the edge, that vertical distance falls to about 0.04 eV.", "Each run chooses its own uniform k-mesh, which here has 192 points, so part of any difference from another run may be the mesh's."], "run_times": {"this_calculation": ["BoltzTraP2, band interpolation and Boltzmann transport (11 atoms, 14 bands, 658 irreducible k-points): 33 s on 4 vCPUs (AMD EPYC)."]}}], "run_times": {"this_property": ["Our DFT code, r²SCAN+rVV10 single point with band energies, 7 runs (11 atoms, 135 k-points, spin-polarised): from 23 s (bands at 64 k-points) to 2.3 min (bands at 320 k-points) on 16 vCPUs, summing to 8.4 min.", "BoltzTraP2, band interpolation and Boltzmann transport (11 atoms, 14 bands, 655 irreducible k-points): 34 s on 4 vCPUs (Intel Xeon).", "Together these used 2.3 vCPU-hours."]}}